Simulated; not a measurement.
{"material": "F-43m ZnS(110) on P4₂/mnm SnO₂(100)", "family": "junctions of semiconductors and insulators", "design": {"substrate": "SnO2", "film": "ZnS", "fit": 1}, "method": "One abrupt interface between two stoichiometric slabs in vacuum, at 0 K, with the film strained to the substrate. Each crystal was relaxed beforehand in r²SCAN+rVV10 in VASP. The learned potential PET-MAD ranked its faces and endings, and with D3 chose the arrangement, and but for a ferromagnet set the film's thinning and inner displacements and each slab's far face, which DFT holds as they are. r²SCAN+rVV10 in our DFT code (PAW, 480 eV, dipole correction) relaxed up to 6 Å on each side of the interface, and the same atoms of each slab alone, for up to three pairs of endings. The values are those of the pair with the highest work of separation less what its two cuts cost in the potential. Band edges are those of the unstrained bulk crystals in HSE06, plus any spin–orbit shift from r²SCAN in VASP, lined up by the atoms' potentials in each slab's middle, and followed to the interface along any field there.", "check_against_measurements": {"summary": "The valence offsets were compared with published measurements on 103 pairs, whatever face was measured, and the conduction offsets on 40, many of them derived from measured gaps. They were 0.91 and 0.93 eV off (root mean square). Half of the valence offsets were within 0.38 eV, but 19 missed by over 1 eV, and the worst by 3.9 eV. Sorted afterwards, those with a face that is said to be made neutral by a partly filled plane, or with a warning of a field, did no better than predicting no change, and those with a gap of over 6 eV were about 1.2 eV off. The work and the dipole are unchecked. About a fifth of the library was added after this comparison: most of its magnets, ordered alloys and semimetals, every crystal of over 24 atoms, and those with Pr, Nd or a noble gas.", "properties": {"valence offset": {"bar": "missed, with a mean error in a change of 0.92 eV, against a bar of 0.35 and 1.76 for predicting no change", "least_change_taken_as_resolved": "0.95 eV"}, "conduction offset": {"bar": "missed, with a mean error in a change of 0.70 eV, against a bar of 0.35 and 1.42 for predicting no change", "least_change_taken_as_resolved": "0.95 eV"}}}, "known_limit": "Our DFT code often warns that a k-mesh, which is shifted off Γ, lacks the crystal's symmetry. For 107 bulk crystals with that warning, the HSE06 gaps were within 0.1 eV of VASP's. Its effect on the slabs is untested.", "warnings": ["Nothing tests whether the two crystals would react, or whether this interface could be grown. Other faces, endings or oxygen contents can give very different values."], "substrate": {"formula": "SnO2", "space_group": "P4_2/mnm", "lattice_lengths_A": [4.752, 4.752, 3.205], "face": "(100)", "cells_in_the_ending": 1, "outer_planes_before_relaxing": "O, Sn at 0.9 Å, O at 1.8 Å, O at 2.4 Å", "hse06_gap_eV": 2.85, "spin_orbit_coupling_included": true, "bare_ionisation_energy_eV": 9.29, "bare_electron_affinity_eV": 6.44}, "film": {"formula": "ZnS", "space_group": "F-43m", "lattice_lengths_A": [5.37, 5.37, 5.37], "face": "(110)", "cells_in_the_ending": 1, "outer_planes_before_relaxing": "ZnS, ZnS at 1.9 Å", "hse06_gap_eV": 3.4, "spin_orbit_coupling_included": true, "bare_ionisation_energy_eV": 6.76, "bare_electron_affinity_eV": 3.36}, "fit": "3 cells of ZnS(110) on 4 of SnO₂(100), with [1-1-2] along [001], in 60.9 Å² and 156 atoms; the film is strained by +2.2% and −2.5% in the plane and +0.5% along its normal", "values": {"valence_offset_eV": 2.15, "conduction_offset_eV": 2.7, "work_of_separation_J_per_m2": 0.39, "shortest_distance_across_A": 2.03, "interface_dipole_eV": -0.37, "alignment": "staggered (type II), with the lower conduction edge in SnO₂ and the higher valence edge in ZnS"}, "standard_errors": {}, "definitions": {"valence_offset_eV": "The film's valence edge less the substrate's.", "conduction_offset_eV": "The film's conduction edge less the substrate's.", "work_of_separation_J_per_m2": "The energy to part the interface into two relaxed slabs, with the film still strained.", "shortest_distance_across_A": "The shortest distance between an atom of the substrate and one of the film.", "interface_dipole_eV": "How far joining raises the film's levels against the substrate's, from where a common vacuum level puts them."}, "search": ["the learned potential PET-MAD, with D3's dispersion, relaxed 32 placings, and has a work of separation of 0.36 J/m² for this one", "SnO₂ ends, before relaxing and in one cell of its face, in O, Sn at 0.9 Å, O at 1.8 Å, O at 2.4 Å", "ZnS ends, before relaxing and in one cell of its face, in ZnS, ZnS at 1.9 Å"], "other_endings": [], "bonding": "shortest distance across 2.03 Å (Zn–O, the film's atom first); contacts within 1.17 times their covalent radii and 0.7 Å of both atoms' shortest: Zn–O 3.3 per nm² at 2.03–2.06 Å", "structure": {"cell_A": [[6.41, 0.0, 0.0], [0.0, 9.504, 0.0], [0.0, 0.0, 51.2]], "symbols": "O Sn O O Sn O O Sn O O Sn O O Sn O O Sn O O Sn O O Sn O O Sn O O Sn O O Sn O O Sn O O Sn O O Sn O O Sn O O Sn O O Sn O O Sn O O Sn O O Sn O O Sn O O Sn O O Sn O O Sn O O Sn O O Sn O O Sn O O Sn O O Sn O O Sn O O Sn O O Sn O Zn S Zn S Zn S Zn S Zn S Zn S Zn S Zn S Zn S Zn S Zn S Zn S Zn S Zn S Zn S Zn S Zn S Zn S Zn S Zn S Zn S Zn S Zn S Zn S Zn S Zn S Zn S Zn S Zn S Zn S", "substrate_atoms": 96, "positions_from_the_learned_potential_A": [[6.41, 1.73, 6.61], [1.6, 2.32, 7.65], [0.0, 3.43, 8.51], [1.6, 0.97, 9.16], [6.41, 0.01, 10.05], [1.6, 3.82, 10.96], [0.0, 1.45, 11.51], [1.6, 2.38, 12.42], [0.0, 3.3, 13.34], [1.6, 0.92, 13.87], [0.0, 0.0, 14.8], [1.6, 3.83, 15.72], [0.0, 1.45, 16.25], [1.6, 2.38, 17.17], [0.0, 3.3, 18.1], [1.6, 0.92, 18.63], [0.0, 0.0, 19.55], [1.59, 3.83, 20.46], [6.4, 1.44, 21.02], [1.6, 2.38, 21.89], [6.4, 3.33, 22.83], [1.64, 0.96, 23.33], [0.01, 0.03, 24.26], [1.69, 3.8, 25.15], [6.41, 6.48, 6.61], [1.6, 7.07, 7.65], [0.0, 8.18, 8.51], [1.6, 5.72, 9.16], [6.41, 4.76, 10.05], [1.6, 8.57, 10.96], [0.0, 6.2, 11.51], [1.6, 7.13, 12.42], [0.0, 8.05, 13.34], [1.6, 5.68, 13.87], [0.0, 4.75, 14.8], [1.6, 8.58, 15.72], [0.0, 6.2, 16.25], [1.6, 7.13, 17.17], [0.0, 8.05, 18.1], [1.6, 5.68, 18.63], [0.0, 4.75, 19.55], [1.61, 8.57, 20.47], [6.4, 6.19, 21.05], [1.6, 7.13, 21.93], [0.02, 8.12, 22.82], [1.53, 5.85, 23.56], [6.4, 4.59, 24.45], [1.6, 9.37, 25.52], [3.2, 1.73, 6.61], [4.81, 2.32, 7.65], [3.2, 3.43, 8.51], [4.81, 0.97, 9.16], [3.2, 0.01, 10.05], [4.81, 3.82, 10.96], [3.2, 1.45, 11.51], [4.81, 2.38, 12.42], [3.2, 3.3, 13.34], [4.81, 0.92, 13.87], [3.2, 0.0, 14.8], [4.81, 3.83, 15.72], [3.2, 1.45, 16.25], [4.81, 2.38, 17.17], [3.2, 3.3, 18.1], [4.81, 0.92, 18.63], [3.2, 0.0, 19.55], [4.81, 3.84, 20.45], [3.22, 1.44, 21.01], [4.81, 2.4, 21.88], [3.2, 3.37, 22.71], [4.81, 1.13, 23.51], [3.26, 0.01, 24.33], [4.62, 3.98, 25.32], [3.2, 6.48, 6.61], [4.81, 7.07, 7.65], [3.2, 8.18, 8.51], [4.81, 5.72, 9.16], [3.2, 4.76, 10.05], [4.81, 8.57, 10.96], [3.2, 6.2, 11.51], [4.81, 7.13, 12.42], [3.2, 8.05, 13.34], [4.81, 5.68, 13.87], [3.2, 4.75, 14.8], [4.81, 8.58, 15.72], [3.2, 6.2, 16.25], [4.81, 7.13, 17.17], [3.2, 8.05, 18.1], [4.81, 5.68, 18.63], [3.2, 4.75, 19.55], [4.8, 8.58, 20.5], [3.21, 6.16, 21.1], [4.82, 7.13, 21.97], [3.19, 8.07, 22.89], [4.84, 5.76, 23.53], [3.15, 4.73, 24.18], [4.88, 8.64, 25.16], [3.54, 6.51, 44.03], [5.48, 7.51, 44.59], [0.04, 6.76, 42.64], [2.21, 7.58, 42.54], [3.26, 6.74, 40.62], [3.29, 4.4, 40.67], [0.04, 6.75, 38.75], [2.2, 7.58, 38.75], [3.25, 6.75, 36.84], [5.41, 7.58, 36.84], [0.04, 6.75, 34.93], [2.2, 7.58, 34.93], [3.25, 6.75, 33.02], [3.27, 4.41, 33.02], [0.08, 6.74, 31.15], [2.23, 7.58, 31.14], [3.32, 6.67, 29.27], [3.3, 4.35, 29.2], [0.39, 6.69, 27.89], [2.42, 7.34, 27.32], [5.68, 0.17, 44.03], [1.2, 1.17, 44.59], [2.18, 0.42, 42.64], [4.34, 1.24, 42.54], [5.39, 0.41, 40.62], [5.42, 7.57, 40.67], [2.18, 0.42, 38.75], [4.34, 1.24, 38.75], [5.38, 0.42, 36.84], [1.14, 1.24, 36.84], [2.18, 0.42, 34.93], [4.34, 1.24, 34.93], [5.38, 0.42, 33.02], [5.41, 7.58, 33.02], [2.15, 0.42, 31.07], [4.32, 1.24, 31.12], [5.28, 0.52, 29.09], [5.4, 7.69, 29.33], [2.26, 0.12, 27.46], [4.25, 1.27, 27.19], [1.41, 3.34, 44.03], [3.34, 4.34, 44.59], [4.32, 3.59, 42.64], [0.07, 4.41, 42.54], [1.12, 3.58, 40.62], [1.15, 1.23, 40.67], [4.32, 3.58, 38.75], [0.07, 4.41, 38.75], [1.11, 3.58, 36.84], [3.27, 4.41, 36.84], [4.32, 3.58, 34.93], [0.07, 4.41, 34.93], [1.11, 3.58, 33.02], [1.14, 1.24, 33.02], [4.33, 3.56, 31.1], [0.09, 4.4, 31.11], [1.15, 3.57, 29.16], [1.09, 1.22, 29.15], [4.42, 3.52, 27.29], [0.03, 4.56, 27.43]], "relaxed_positions_A": [[6.41, 1.73, 6.61], [1.6, 2.32, 7.65], [0.0, 3.43, 8.51], [1.6, 0.97, 9.16], [6.41, 0.01, 10.05], [1.6, 3.82, 10.96], [0.0, 1.45, 11.51], [1.6, 2.38, 12.42], [0.0, 3.3, 13.34], [1.6, 0.92, 13.87], [0.0, 0.0, 14.8], [1.6, 3.83, 15.72], [0.0, 1.45, 16.25], [1.6, 2.38, 17.17], [0.0, 3.3, 18.1], [1.6, 0.92, 18.63], [0.0, 0.0, 19.55], [1.59, 3.82, 20.44], [6.4, 1.45, 21.0], [1.59, 2.39, 21.89], [6.39, 3.35, 22.81], [1.64, 0.95, 23.31], [0.0, 0.04, 24.26], [1.68, 3.7, 25.06], [6.41, 6.48, 6.61], [1.6, 7.07, 7.65], [0.0, 8.18, 8.51], [1.6, 5.72, 9.16], [6.41, 4.76, 10.05], [1.6, 8.57, 10.96], [0.0, 6.2, 11.51], [1.6, 7.13, 12.42], [0.0, 8.05, 13.34], [1.6, 5.68, 13.87], [0.0, 4.75, 14.8], [1.6, 8.58, 15.72], [0.0, 6.2, 16.25], [1.6, 7.13, 17.17], [0.0, 8.05, 18.1], [1.6, 5.68, 18.63], [0.0, 4.75, 19.55], [1.61, 8.56, 20.46], [6.4, 6.18, 21.05], [1.6, 7.13, 21.94], [0.03, 8.13, 22.81], [1.53, 5.85, 23.58], [6.39, 4.57, 24.47], [1.59, 9.36, 25.51], [3.2, 1.73, 6.61], [4.81, 2.32, 7.65], [3.2, 3.43, 8.51], [4.81, 0.97, 9.16], [3.2, 0.01, 10.05], [4.81, 3.82, 10.96], [3.2, 1.45, 11.51], [4.81, 2.38, 12.42], [3.2, 3.3, 13.34], [4.81, 0.92, 13.87], [3.2, 0.0, 14.8], [4.81, 3.83, 15.72], [3.2, 1.45, 16.25], [4.81, 2.38, 17.17], [3.2, 3.3, 18.1], [4.81, 0.92, 18.63], [3.2, 0.0, 19.55], [4.81, 3.82, 20.42], [3.21, 1.44, 20.99], [4.81, 2.4, 21.88], [3.21, 3.4, 22.66], [4.81, 1.13, 23.49], [3.26, 0.01, 24.34], [4.6, 3.89, 25.26], [3.2, 6.48, 6.61], [4.81, 7.07, 7.65], [3.2, 8.18, 8.51], [4.81, 5.72, 9.16], [3.2, 4.76, 10.05], [4.81, 8.57, 10.96], [3.2, 6.2, 11.51], [4.81, 7.13, 12.42], [3.2, 8.05, 13.34], [4.81, 5.68, 13.87], [3.2, 4.75, 14.8], [4.81, 8.58, 15.72], [3.2, 6.2, 16.25], [4.81, 7.13, 17.17], [3.2, 8.05, 18.1], [4.81, 5.68, 18.63], [3.2, 4.75, 19.55], [4.8, 8.57, 20.49], [3.21, 6.16, 21.09], [4.82, 7.13, 21.99], [3.18, 8.08, 22.88], [4.84, 5.76, 23.53], [3.14, 4.71, 24.17], [4.88, 8.6, 25.11], [3.54, 6.5, 43.97], [5.48, 7.5, 44.53], [0.04, 6.75, 42.58], [2.21, 7.57, 42.48], [3.26, 6.73, 40.56], [3.29, 4.39, 40.61], [0.04, 6.74, 38.69], [2.2, 7.57, 38.68], [3.25, 6.74, 36.78], [5.41, 7.57, 36.78], [0.04, 6.74, 34.87], [2.2, 7.57, 34.87], [3.25, 6.74, 32.96], [3.27, 4.4, 32.96], [0.08, 6.72, 31.11], [2.23, 7.57, 31.06], [3.33, 6.65, 29.21], [3.32, 4.34, 29.13], [0.39, 6.75, 27.8], [2.45, 7.31, 27.23], [5.68, 0.16, 43.97], [1.2, 1.16, 44.53], [2.18, 0.41, 42.58], [4.34, 1.23, 42.48], [5.39, 0.4, 40.56], [5.42, 7.56, 40.61], [2.18, 0.4, 38.69], [4.34, 1.23, 38.68], [5.39, 0.4, 36.78], [1.14, 1.23, 36.78], [2.18, 0.4, 34.87], [4.34, 1.23, 34.87], [5.39, 0.4, 32.96], [5.41, 7.57, 32.96], [2.15, 0.41, 31.03], [4.32, 1.23, 31.05], [5.29, 0.5, 29.05], [5.4, 7.67, 29.27], [2.27, 0.1, 27.44], [4.27, 1.24, 27.11], [1.41, 3.33, 43.97], [3.34, 4.33, 44.53], [4.32, 3.58, 42.58], [0.07, 4.4, 42.48], [1.12, 3.56, 40.56], [1.15, 1.22, 40.61], [4.32, 3.57, 38.69], [0.07, 4.4, 38.68], [1.11, 3.57, 36.78], [3.27, 4.4, 36.78], [4.32, 3.57, 34.87], [0.07, 4.4, 34.87], [1.11, 3.57, 32.96], [1.14, 1.23, 32.96], [4.33, 3.55, 31.06], [0.09, 4.38, 31.03], [1.17, 3.56, 29.08], [1.09, 1.21, 29.08], [4.43, 3.51, 27.25], [0.05, 4.59, 27.32]], "largest_force_eV_per_A": 0.063}, "run_times": ["structure search with the learned potential PET-MAD and D3 (156 atoms): 355 s on 16 vCPUs (AMD EPYC).", "r²SCAN+rVV10 potentials and edges of a bulk crystal in our DFT code, 2 runs (2 to 6 atoms): 4 to 6 s each on 16 vCPUs (AMD EPYC, Intel Xeon).", "HSE06 band edges of a bulk crystal in our DFT code, 2 runs (2 to 6 atoms): 5 to 9 s each on 16 vCPUs (AMD EPYC, Intel Xeon).", "r²SCAN+rVV10 relaxation of a slab in our DFT code, 3 runs (60 to 156 atoms): 69 to 312 s each on 16 vCPUs (AMD EPYC, Intel Xeon).", "r²SCAN+rVV10 single point of a slab in our DFT code, 3 runs (60 to 156 atoms): 31 to 118 s each on 16 vCPUs (AMD EPYC, Intel Xeon)."]}